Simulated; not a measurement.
{"title": "Ordered monolayers of R–COOH (R = octyl) on bare tetragonal W₂N(001), of the β-Mo₂N type", "method": "Plane-wave PAW DFT in VASP 6.6.1, at 0 K with no vibrations. rev-vdW-DF2 relaxed the structures, and r²SCAN+rVV10, optB88-vdW and BEEF-vdW are single points on those. The three vdW-DFs use VASP's recommended PAW datasets at 500 eV, and r²SCAN+rVV10 harder ones at 600 eV. The single points have real-space projectors, a dipole correction and on a metal a finer mesh of k-points than the relaxations. Smearing is Gaussian, of 0.15 eV on a metal and otherwise 0.03, and energies are extrapolated to none. At each density, rigid molecules with extended chains were packed from random starts, the learned potential PET-MAD-S with D3 relaxed and varied the best of those, and DFT relaxed the lowest few. The free molecule is the lowest of up to four conformers, with its chain extended. A second search on the potential began from the lowest arrangements of the heads and their protons that it had found with ethyl tails.", "known_errors": "This kind of calculation missed our marks against measured monolayers, each of which was compared at its measured density, or else at the one with the lowest energy per molecule. For 33 layers the change of work function was off by 0.5 to 0.6 eV (69 to 87%, by the functional), mostly too negative, which is about as poor as guessing one value. Only 8 of those were measured from a clean face, and there rev-vdW-DF2 was off by 0.4 eV (56%). The tilts of 22 were off by 23° (109%), mostly too large. The thicknesses of 13 were off by 18%, and the densities of 18 by 19%, both mostly too small. The energies are unchecked. A second, harder search of 55 random layers found a packing over 0.1 eV lower for 3 of them, by up to 0.3 eV (16%). It moved their changes of work function, which depend strongly on the packing, by about 0.14 eV (12%) on average, and by up to 1.6 eV. Finer k-points moved 16 layers' energies by at most 0.02 eV (0.3% on average). The layer is a perfect crystal with at most three molecules in its cell, on a flat face. So small a cell can space the heads unevenly, which overstates a layer's crowding. A real layer has disordered chains, domains and pinholes, and may rebuild the face, as thiolates do on Cu, Ag and Au by binding adatoms. The search started from the stated form of the head, with acidic protons free to move, so another form may be lower. No barrier to forming the layer, or to its falling apart, was calculated. The energies leave out the entropy that a gas loses on binding, and any solvent, so they don't by themselves say which density forms. ", "face": {"name": "bare tetragonal W₂N(001), of the β-Mo₂N type", "made": "The slab was cut from the bulk crystal, with 4 atomic layers. The lowest 2 are held at the bulk's places. The best arrangements from annealing with the learned potential PET-MAD-S were at most 0.01 eV lower in DFT. It keeps the lattice constants of r²SCAN+rVV10, and was relaxed again in each layer's own cell.", "caveat": "This ordered crystal is a model of the cubic phase, whose N atoms are disordered.", "known_error": "The values are for the face as it was prepared, unless a doubt says otherwise. "}, "molecule": {"formula": "C₉H₁₈O₂", "smiles": "OC(=O)CCCCCCCC", "R": "octyl"}, "equation": "R–COOH → RCOO* + ½ H₂", "notation": "* marks what is on the face, and a negative energy is downhill from the clean face and the gas. A tilt is from the face's normal, and the thickness runs from the clean face's highest atom to each molecule's highest, both other than H, and is averaged over the cell's molecules. The change of work function is that of the vacuum level over the face, against that under the slab.", "layers": [{"molecules_per_nm²": 5.46, "area_per_molecule_Å²": 18.3, "molecules_in_the_cell": 1, "k_points": "10×10", "energy_of_the_equation_per_molecule_eV": {"rev-vdW-DF2": -3.44, "r²SCAN+rVV10": -3.73, "optB88-vdW": -3.82, "BEEF-vdW": -2.92}, "energy_per_area_in_rev-vdW-DF2_eV_per_nm²": -18.8, "work_function_of_the_clean_slab_eV": {"rev-vdW-DF2": 4.23, "r²SCAN+rVV10": 3.92, "optB88-vdW": 4.23, "BEEF-vdW": 4.18}, "tilt_of_each_tail_degrees": [24], "thickness_Å": 11.8, "gauche_bonds_within_the_cell's_tails": 0, "each_molecule's_bonds_to_the_face_Å": ["O–W 2.10, O–W 2.11"], "packings_relaxed_with_the_potential": 200, "DFT's_other_packings_above_it_eV_per_molecule": [0.01, 0.02]}, {"molecules_per_nm²": 3.64, "area_per_molecule_Å²": 27.5, "molecules_in_the_cell": 2, "k_points": "5×7", "energy_of_the_equation_per_molecule_eV": {"rev-vdW-DF2": -3.31, "r²SCAN+rVV10": -3.55, "optB88-vdW": -3.63, "BEEF-vdW": -3.02}, "energy_per_area_in_rev-vdW-DF2_eV_per_nm²": -12.1, "work_function_of_the_clean_slab_eV": {"rev-vdW-DF2": 4.23, "r²SCAN+rVV10": 3.92, "optB88-vdW": 4.23, "BEEF-vdW": 4.18}, "tilt_of_each_tail_degrees": [49, 45], "thickness_Å": 9.6, "gauche_bonds_within_the_cell's_tails": 0, "each_molecule's_bonds_to_the_face_Å": ["O–W 2.11, O–W 2.12", "O–W 2.09, O–W 2.11"], "packings_relaxed_with_the_potential": 236, "DFT's_other_packings_above_it_eV_per_molecule": [0.01, 0.01, 0.05, 0.06]}], "between_the_densities": {"molecules_per_nm²_with_the_lowest_energy_per_molecule": {"rev-vdW-DF2": 5.46, "r²SCAN+rVV10": 5.46, "optB88-vdW": 5.46, "BEEF-vdW": 3.64}, "one_density_is_within_0.05_eV_of_the_lowest_in_every_method": false, "energy_of_each_added_molecule_eV": {"from 3.64 to 5.46 per nm²": {"rev-vdW-DF2": -3.7, "r²SCAN+rVV10": -4.1, "optB88-vdW": -4.2, "BEEF-vdW": -2.7}}, "note": "An added molecule's energy is a small difference between two layers, which magnifies their errors several times."}, "structure_of_one_layer": {"molecules_per_nm²": 5.46, "cell_Å": [[3.026, -3.026, 0.0], [3.026, 3.026, 0.0], [0.0, 0.0, 36.0]], "atoms_Å": ["W 3.03 -0.00 1.00 held", "N 1.51 -1.51 1.14 held", "W 0.00 0.00 1.29 held", "W 1.51 1.51 2.96 held", "N 3.03 0.00 3.10 held", "W 1.51 -1.51 3.25 held", "W 3.02 -3.03 5.14", "N 4.54 -1.51 5.05", "W 3.01 0.00 5.37", "W 1.56 -1.50 7.03", "N -0.01 -0.06 7.27", "W 4.45 -1.49 7.15", "O 1.82 -1.33 9.12", "C 2.93 -1.12 9.74", "O 4.09 -1.26 9.21", "C 2.81 -0.51 11.10", "C 3.96 -0.69 12.09", "C 3.72 0.14 13.35", "C 4.77 -0.02 14.45", "C 4.48 0.83 15.68", "C 5.50 0.67 16.81", "C 5.19 1.54 18.03", "C 6.18 1.38 19.18", "H 2.69 0.57 10.87", "H 1.85 -0.83 11.54", "H 4.05 -1.76 12.37", "H 4.91 -0.40 11.61", "H 2.73 -0.12 13.77", "H 3.64 1.21 13.07", "H 5.77 0.24 14.04", "H 4.84 -1.09 14.74", "H 4.43 1.90 15.38", "H 3.47 0.58 16.06", "H 5.54 -0.39 17.12", "H 6.51 0.92 16.44", "H 5.15 2.60 17.72", "H 4.17 1.30 18.39", "H 7.21 1.62 18.86", "H 6.19 0.34 19.56", "H 5.93 2.04 20.02"]}, "run_times": ["rev-vdW-DF2 relaxation of a molecule in VASP, with the learned potential PET-MAD-S choosing the steps, 2 runs (29 atoms): 282 to 550 s each on 32 vCPUs (AMD EPYC, Intel Xeon).", "single points of a molecule in VASP, in rev-vdW-DF2, optB88-vdW, BEEF-vdW (29 atoms): 417 s on 32 vCPUs (AMD EPYC).", "single points of a molecule in VASP, in r²SCAN+rVV10 (29 atoms): 352 s on 32 vCPUs (AMD EPYC).", "rev-vdW-DF2 relaxation of a molecule in VASP, with the learned potential PET-MAD-S choosing the steps (2 atoms): 160 s on 8 vCPUs (AMD EPYC).", "single points of a molecule in VASP, in rev-vdW-DF2, optB88-vdW, BEEF-vdW (2 atoms): 206 s on 8 vCPUs (AMD EPYC).", "single points of a molecule in VASP, in r²SCAN+rVV10 (2 atoms): 183 s on 8 vCPUs (AMD EPYC).", "search over packings with the learned potential PET-MAD-S and D3, 6 runs (22 to 40 atoms): 108 to 289 s each on 16 vCPUs (AMD EPYC, Intel Xeon).", "rev-vdW-DF2 relaxation in VASP, with the learned potential PET-MAD-S choosing the steps, 7 runs (12 to 40 atoms): 567 to 3,187 s each on 16 vCPUs (AMD EPYC, Intel Xeon).", "single points in VASP, in rev-vdW-DF2, optB88-vdW, BEEF-vdW, 3 runs (12 to 40 atoms): 1,426 to 4,484 s each on 16 vCPUs (AMD EPYC).", "single points in VASP, in r²SCAN+rVV10, 4 runs (12 to 92 atoms): 733 to 6,903 s each on 32 vCPUs (AMD EPYC).", "single points in VASP, in rev-vdW-DF2, with spin (40 atoms): 1,139 s on 16 vCPUs (AMD EPYC).", "search over packings with the learned potential PET-MAD-S and D3, 6 runs (56 to 92 atoms): 646 to 1,527 s each on 32 vCPUs (AMD EPYC, Intel Xeon).", "rev-vdW-DF2 relaxation in VASP, with the learned potential PET-MAD-S choosing the steps, 5 runs (92 atoms): 1,922 to 3,417 s each on 32 vCPUs (AMD EPYC, Intel Xeon).", "single points in VASP, in rev-vdW-DF2, optB88-vdW, BEEF-vdW (92 atoms): 2,851 s on 32 vCPUs (Intel Xeon).", "single points in VASP, in rev-vdW-DF2, with spin (92 atoms): 1,126 s on 32 vCPUs (AMD EPYC)."]}